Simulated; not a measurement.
{"formula": "AuTi2S4", "space_group": "Fd-3m", "property": "Bader charges", "method": {"name": "r²SCAN, with Bader's analysis of the density", "program": "our DFT code", "known_error": "In our tests on over 100 crystals, our DFT code's and VASP's mean charges of an element differed by 0.01 e in the median, and by about 0.3 e at most, in perchlorates, where our DFT code's match a calculation with all the electrons."}, "notes": ["A Bader charge is not an oxidation state: in a salt it's usually smaller, and in an alloy it also counts how the atoms share the space.", "Our own script averages the atoms' charges, and gives any maximum of the density on a bond between two like atoms of a non-metal or metalloid to those atoms.", "Electrons between the atoms, as in an electride, count as an atom's unless the density has a maximum there.", "The values leave out spin–orbit coupling.", "The remaining notes are on the crystal's structure and ground state.", "Without a U, r²SCAN can turn an insulating sulfide or selenide with moments into a metal, as r²SCAN did GaV₄S₈ in our tests, though most such metals had no gap in HSE06 either."], "caution": "The crystal's structure or ground state is in some doubt; see the notes after the results.", "values": {"mean_charges_e": {"Au": 0.29, "Ti": 1.8, "S": -0.97}, "mean_basin_volumes_Å3": {"Au": 23.2, "Ti": 9.4, "S": 23.2}}, "structure": {"origin_choice": 2, "cell": {"a": 10.26}, "sites": [["Au", "8a", 0.125, 0.125, 0.125], ["Ti", "16d", 0.5, 0.5, 0.5], ["S", "32e", 0.2607, 0.2607, 0.2607]], "relaxed_in": "r²SCAN", "starting_structure": "a guess, made by putting other elements into another crystal's structure, and relaxing or resizing it with learned potentials"}, "ground_state": {"method": "r²SCAN", "program": "our DFT code", "energy_above_hull_meV_per_atom": 88, "magnetic_order": "ferromagnetic"}, "notes_on_the_results": {"notes": ["The remaining notes are on the crystal's structure and ground state.", "DFT often gives a metal weak moments that the real one lacks, so this one's may not be real."]}, "run_times": {"this_property": ["Our DFT code, r²SCAN single point with Bader charges (14 atoms, 8×8×8 k-mesh, spin-polarised): 21 s on 16 vCPUs (Intel Xeon)."]}}